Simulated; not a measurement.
{"formula": "WMo6", "space_group": "I4/mmm", "property": "Bader charges", "method": {"name": "r²SCAN, with Bader's analysis of the density", "program": "our DFT code", "known_error": "In our tests on over 100 crystals, our DFT code's and VASP's mean charges of an element differed by 0.01 e in the median, and by about 0.3 e at most, in perchlorates, where our DFT code's match a calculation with all the electrons."}, "notes": ["A Bader charge is not an oxidation state: in a salt it's usually smaller, and in an alloy it also counts how the atoms share the space.", "Our own script averages the atoms' charges, and gives any maximum of the density on a bond between two like atoms of a non-metal or metalloid to those atoms.", "Electrons between the atoms, as in an electride, count as an atom's unless the density has a maximum there.", "The values leave out spin–orbit coupling."], "values": {"mean_charges_e": {"W": -0.1, "Mo": 0.02}, "mean_basin_volumes_Å3": {"W": 16.6, "Mo": 15.5}}, "structure": {"cell": {"a": 3.154, "c": 22.062}, "sites": [["W", "2a", 0, 0, 0], ["Mo", "4e", 0, 0, 0.143], ["Mo", "4e", 0, 0, 0.2856], ["Mo", "4e", 0, 0, 0.4284]], "relaxed_in": "r²SCAN", "starting_structure": "a guess, made by putting other elements into another crystal's structure, and relaxing or resizing it with learned potentials"}, "ground_state": {"method": "r²SCAN", "program": "our DFT code", "energy_above_hull_meV_per_atom": 3, "magnetic_order": "none"}, "run_times": {"this_property": ["Our DFT code, r²SCAN single point with Bader charges (7 atoms, 1,024 k-points): 20 s on 4 vCPUs (AMD EPYC)."]}}